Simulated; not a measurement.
{"series": "Adsorption of AsH3 on wurtzite ZnO(10-10)", "what_changes": "how the surface is ended", "about": "These values are gathered from the members' own records, and the series may have further members that aren't given here. A pair of members is compared in the methods that have both. The methods disagree on it if two put it in opposite orders, each by more than any stated margin, and it's otherwise too close to tell if one is within that margin. Signs are counted likewise. A percentage is null where the mean size is within the margin. Agreement between methods doesn't show that they're right.", "quantities": [{"quantity": "adsorption energy, in eV", "methods_and_checks": ["Plane-wave PAW DFT, with one adsorbate in a periodic slab's cell. A learned potential proposed the poses, r²SCAN+rVV10 relaxed the best, and the other functionals took its lowest structure, which they relaxed again on metals and left as it was elsewhere, so another form may be lower in them. Each value is for the lowest structure found in which the adsorbate stays whole, counted from the clean slab and the free adsorbate, and is negative for binding. A member that reacted in every start, or in effect in its lowest structure, is missing. Reactions weren't searched for and no barrier was calculated, so a member with no remark on a lower product may be only metastable too. Members can also differ in their cell, as each one's coverage shows, and unlike surfaces in their slab's thickness and in how fully they're ended."], "members": [{"member": "bare wurtzite ZnO(10-10)", "note": "0.7 per nm²; As bonded to the surface's Zn at 2.50 Å; its class is unchecked against measurements", "r²SCAN+rVV10": -0.88, "rev-vdW-DF2": -0.75, "RPBE-D3": -0.83, "HSE06-D3": -0.94, "ωB97M-V": -0.84}, {"member": "fluorinated wurtzite ZnO(10-10), with 11.9 F per nm²", "note": "0.7 per nm²; As bonded to the surface's Zn at 2.45 Å, with 1 Zn–O bond of the slab opened; counted from a metastable form of the clean slab; its class is unchecked against measurements", "r²SCAN+rVV10": -0.63, "rev-vdW-DF2": -0.58, "RPBE-D3": -0.56, "HSE06-D3": -0.68, "ωB97M-V": -0.63}, {"member": "hydroxylated wurtzite ZnO(10-10), with 3.0 terminal OH, 3.0 bridging OH and 3.0 H₂O per nm²", "note": "0.7 per nm²; no bond to the surface; its class is unchecked against measurements", "r²SCAN+rVV10": -0.34, "rev-vdW-DF2": -0.26, "RPBE-D3": -0.34, "HSE06-D3": -0.39, "ωB97M-V": -0.34}], "agreement": {"margin": 0.05, "all methods": {"on_each_member's_sign": {"agree": 3, "disagree": 0}, "on_each_pair's_order": {"agree": 3, "disagree": 0}}, "rev-vdW-DF2 against r²SCAN+rVV10": {"on_each_member's_sign": {"agree": 3, "disagree": 0}, "on_each_pair's_order": {"agree": 3, "disagree": 0}, "mean_difference": 0.0867, "mean_absolute_difference_as_percent_of_the_mean_size": 14.1, "mean_absolute_difference_in_changes_between_members_as_percent_of_their_mean_size": 14.8}, "RPBE-D3 against r²SCAN+rVV10": {"on_each_member's_sign": {"agree": 3, "disagree": 0}, "on_each_pair's_order": {"agree": 3, "disagree": 0}, "mean_difference": 0.04, "mean_absolute_difference_as_percent_of_the_mean_size": 6.5, "mean_absolute_difference_in_changes_between_members_as_percent_of_their_mean_size": 13.0}, "HSE06-D3 against r²SCAN+rVV10": {"on_each_member's_sign": {"agree": 3, "disagree": 0}, "on_each_pair's_order": {"agree": 3, "disagree": 0}, "mean_difference": -0.0533, "mean_absolute_difference_as_percent_of_the_mean_size": 8.6, "mean_absolute_difference_in_changes_between_members_as_percent_of_their_mean_size": 1.9}, "ωB97M-V against r²SCAN+rVV10": {"on_each_member's_sign": {"agree": 3, "disagree": 0}, "on_each_pair's_order": {"agree": 3, "disagree": 0}, "mean_difference": 0.0133, "mean_absolute_difference_as_percent_of_the_mean_size": 2.2, "mean_absolute_difference_in_changes_between_members_as_percent_of_their_mean_size": 7.4}}}]}